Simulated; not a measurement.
{"material": "amorphous Si₆₄Ta₂₇Ti₉ oxynitride with 22% N", "family": "silicate, aluminate and oxynitride glasses", "design": {"Al": 0, "Mg": 0, "Sr": 0, "La": 0, "Y": 0, "Sc": 0, "Ta": 27, "Ti": 9, "nitrogen": 22}, "nominal_atomic_percent": {"Si": 21.89, "Ta": 9.24, "Ti": 3.08, "O": 51.32, "N": 14.47}, "method": "One small cell of this glass, which a learned potential quenched from the melt. r²SCAN in the DFT code relaxed the atoms without spin, in a cell whose volume the potential had set, and HSE06 was run on the result. A gap lies between a cell's highest filled and lowest empty levels at Γ, so tail and defect states count. The formation energy is from the elements' crystals and O₂ and N₂ molecules, with no correction. The quench is many orders of magnitude faster than any real melt's, and the glass has no hydrogen or pores, so a deposited film may be denser or lighter. This composition may crystallise, unmix or lose nitrogen when it is really melted.", "check_against_measurements": "None of these values has been checked against measurements.", "atoms_in_the_cell": {"N": 12, "O": 42, "Si": 18, "Ta": 8, "Ti": 2}, "shows_crystalline_order": false, "formation_energy_ev_per_atom": -2.437, "r2scan_gap_ev": 1.932, "hse06_gap_ev": 2.913, "relaxation": {"converged": true, "steps": 11, "energy_change_ev": -0.391, "largest_force_left_ev_per_angstrom": 0.036}, "structure_from_the_learned_potential": {"cubic_cell_side_angstrom": 10.607, "positions_angstrom": {"N": [[1.781, 2.183, 2.698], [0.053, 3.321, 1.215], [4.985, 8.018, 9.177], [3.726, 10.562, 10.412], [3.53, 1.473, 8.477], [9.297, 8.598, 1.148], [7.639, 8.899, 8.489], [9.3, 3.001, 5.911], [9.592, 5.866, 5.195], [8.296, 0.217, 2.879], [10.411, 5.766, 1.871], [8.039, 8.6, 5.699]], "O": [[10.135, 8.527, 7.68], [5.486, 5.31, 8.731], [2.503, 10.141, 3.93], [0.348, 4.717, 7.127], [5.83, 0.076, 8.685], [5.194, 3.093, 7.0], [6.98, 3.688, 1.479], [7.071, 6.827, 10.437], [2.117, 8.252, 0.045], [5.523, 9.116, 6.65], [8.806, 3.665, 3.417], [4.531, 6.232, 0.481], [5.782, 1.483, 2.415], [3.305, 1.8, 5.634], [4.681, 5.814, 3.112], [7.099, 6.271, 6.841], [4.496, 5.719, 5.756], [0.174, 6.828, 10.012], [5.587, 2.057, 10.419], [2.203, 7.383, 7.744], [5.893, 7.605, 4.571], [1.601, 1.575, 10.479], [0.442, 2.15, 7.723], [7.083, 1.918, 4.611], [10.598, 0.441, 1.495], [7.03, 4.448, 5.263], [8.733, 4.832, 0.017], [9.123, 0.283, 6.988], [0.889, 4.057, 4.571], [6.046, 10.221, 4.304], [4.474, 3.696, 1.495], [5.991, 9.097, 0.748], [2.645, 3.666, 7.324], [8.263, 0.013, 0.129], [7.707, 6.195, 3.112], [0.463, 1.005, 5.36], [1.22, 8.16, 2.747], [2.466, 5.172, 1.946], [3.776, 8.626, 2.172], [1.487, 10.113, 8.775], [3.219, 7.628, 4.463], [1.141, 4.113, 9.471]], "Si": [[10.047, 1.564, 6.545], [3.689, 2.454, 7.111], [9.1, 10.374, 1.543], [0.829, 1.8, 1.269], [2.4, 0.618, 9.478], [5.734, 2.672, 1.315], [4.517, 6.696, 4.448], [4.822, 0.976, 9.524], [4.084, 5.227, 1.732], [8.755, 9.253, 7.187], [6.416, 9.032, 5.299], [5.939, 9.115, 8.219], [8.016, 3.196, 4.797], [6.873, 0.762, 3.447], [2.641, 8.626, 3.322], [5.596, 6.53, 9.798], [1.166, 3.624, 7.956], [10.314, 4.458, 5.683]], "Ta": [[4.047, 8.752, 0.288], [0.979, 4.24, 2.66], [5.771, 4.922, 6.855], [2.018, 1.252, 4.369], [8.406, 4.865, 1.979], [7.948, 6.594, 5.09], [1.081, 8.177, 8.783], [7.651, 8.756, 10.534]], "Ti": [[10.499, 4.929, 10.547], [0.294, 7.592, 1.256]]}}, "structure_relaxed_by_dft": {"cubic_cell_side_angstrom": 10.607, "positions_angstrom": {"N": [[1.769, 2.219, 2.771], [0.09, 3.3, 1.245], [5.086, 8.028, 9.227], [3.785, 10.578, 10.407], [3.552, 1.491, 8.488], [9.286, 8.576, 1.216], [7.658, 8.916, 8.468], [9.262, 3.019, 5.871], [9.496, 5.88, 5.282], [8.302, 0.224, 2.886], [10.341, 5.679, 1.939], [8.012, 8.611, 5.686]], "O": [[10.152, 8.527, 7.668], [5.526, 5.313, 8.73], [2.513, 10.078, 3.921], [0.3, 4.746, 7.156], [5.855, 0.09, 8.657], [5.17, 3.106, 6.982], [6.893, 3.779, 1.447], [7.124, 6.79, 10.498], [2.303, 8.264, 10.525], [5.5, 9.128, 6.654], [8.691, 3.698, 3.385], [4.597, 6.188, 0.493], [5.808, 1.489, 2.373], [3.27, 1.798, 5.646], [4.689, 5.765, 3.133], [7.055, 6.306, 6.822], [4.459, 5.751, 5.777], [0.242, 6.812, 10.121], [5.629, 2.094, 10.393], [2.174, 7.341, 7.779], [5.837, 7.625, 4.567], [1.661, 1.551, 10.535], [0.422, 2.15, 7.657], [7.05, 1.922, 4.599], [0.049, 0.409, 1.562], [6.974, 4.457, 5.267], [8.776, 4.771, 10.59], [9.12, 0.283, 6.921], [0.83, 4.166, 4.576], [6.017, 10.237, 4.29], [4.407, 3.642, 1.509], [6.095, 9.185, 0.773], [2.609, 3.663, 7.302], [8.4, 10.562, 0.116], [7.691, 6.25, 3.065], [0.436, 1.049, 5.294], [1.23, 8.161, 2.666], [2.476, 5.218, 1.921], [3.831, 8.587, 2.186], [1.537, 10.098, 8.773], [3.135, 7.551, 4.428], [1.101, 4.052, 9.469]], "Si": [[10.011, 1.576, 6.494], [3.68, 2.47, 7.112], [9.142, 10.365, 1.59], [0.864, 1.781, 1.312], [2.432, 0.604, 9.488], [5.714, 2.683, 1.299], [4.492, 6.696, 4.438], [4.861, 0.992, 9.51], [4.1, 5.206, 1.725], [8.784, 9.249, 7.169], [6.376, 9.047, 5.291], [5.966, 9.128, 8.206], [7.952, 3.209, 4.783], [6.878, 0.761, 3.432], [2.646, 8.582, 3.271], [5.671, 6.509, 9.829], [1.127, 3.62, 7.945], [10.273, 4.477, 5.711]], "Ta": [[4.092, 8.77, 0.29], [1.019, 4.25, 2.673], [5.751, 4.958, 6.854], [2.03, 1.189, 4.379], [8.337, 4.904, 1.965], [7.908, 6.643, 5.072], [1.094, 8.174, 8.817], [7.672, 8.774, 10.506]], "Ti": [[10.504, 4.875, 10.584], [0.166, 7.509, 1.323]]}}, "run_times": ["a learned potential's quench at 7 K/ps in LAMMPS, 4 melts to a run, 4 runs (398 to 403 atoms): 2,682 to 3,798 s each on 4 vCPUs (AMD EPYC, Intel Xeon).", "a learned potential's quench of 6 small cells in LAMMPS (82 atoms): 193 s on 4 vCPUs (AMD EPYC).", "r²SCAN relaxation, 6 runs (76 to 82 atoms): 38 to 126 s each on 16 vCPUs (AMD EPYC, Intel Xeon).", "r²SCAN single point, 6 runs (76 to 82 atoms): 7 to 18 s each on 16 vCPUs (AMD EPYC, Intel Xeon).", "HSE06 single point, 6 runs (76 to 82 atoms): 14 to 21 s each on 16 vCPUs (AMD EPYC, Intel Xeon)."]}